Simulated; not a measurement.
{"material": "F-43m GaP(110) on P6₃/mmc MoS₂(0001)", "family": "junctions of semiconductors and insulators", "design": {"substrate": "MoS2", "film": "GaP", "fit": 1}, "method": "One abrupt interface between two stoichiometric slabs in vacuum, at 0 K, with the film strained to the substrate. Indices are on the axes of each space group's standard setting. Each crystal was relaxed beforehand in r²SCAN+rVV10 in VASP. The learned potential PET-MAD ranked its faces and endings, and with D3 chose the arrangement, and but for magnetic metals and some other magnets set the film's thinning and inner displacements and each slab's far face, which DFT holds as they are. r²SCAN+rVV10 in our DFT code (PAW, 480 eV, dipole correction) relaxed up to 6 Å on each side of the interface, and the same atoms of each slab alone, for up to three pairs of endings. The values are those of the pair with the highest work of separation less the cost of its two cuts, which is the potential's less what the bare slabs gain in DFT. Band edges are those of the unstrained bulk crystals in HSE06, plus any spin–orbit shift from r²SCAN in VASP, lined up by the atoms' potentials in each slab's middle, and followed to the interface along any field there.", "check_against_measurements": {"summary": "The valence offsets were compared with published measurements on 103 pairs, whatever face was measured, and the conduction offsets on 40, many of them derived from measured gaps. They were 0.91 and 0.93 eV off (root mean square). Half of the valence offsets were within 0.38 eV, but 19 missed by over 1 eV, and the worst by 3.9 eV. Sorted afterwards, those with a face that is said to be made neutral by a partly filled plane, or with a warning of a field, did no better than predicting no change, and those with a gap of over 6 eV were about 1.2 eV off. The work and the dipole are unchecked. About a fifth of the library was added after this comparison: most of its magnets, ordered alloys and semimetals, every crystal of over 24 atoms, and those with Pr, Nd or a noble gas.", "properties": {"valence offset": {"bar": "missed, with a mean error in a change of 0.92 eV, against a bar of 0.35 and 1.76 for predicting no change", "least_change_taken_as_resolved": "0.95 eV"}, "conduction offset": {"bar": "missed, with a mean error in a change of 0.70 eV, against a bar of 0.35 and 1.42 for predicting no change", "least_change_taken_as_resolved": "0.95 eV"}}}, "known_limit": "Our DFT code often warns that a k-mesh, which is shifted off Γ, lacks the crystal's symmetry. For 107 bulk crystals with that warning, the HSE06 gaps were within 0.1 eV of VASP's. Its effect on the slabs is untested.", "warnings": ["Nothing tests how far the two crystals would react in time, or whether this interface could be grown. Other faces, endings or oxygen contents can give very different values."], "substrate": {"formula": "MoS2", "space_group": "P6_3/mmc", "lattice_lengths_A": [3.175, 3.175, 12.402], "face": "(0001)", "cells_in_the_ending": 1, "outer_planes_before_relaxing": "S, Mo at 1.6 Å", "on_the_relaxed_bare_face": "each element's outermost atom lies at a depth of 0.0 Å for S and 1.6 Å for Mo", "hse06_gap_eV": 1.45, "r2scan_rvv10_gap_without_spin_orbit_coupling_eV": 1.01, "spin_orbit_coupling_included": true, "bare_ionisation_energy_eV": 5.73, "bare_electron_affinity_eV": 4.29}, "film": {"formula": "GaP", "space_group": "F-43m", "lattice_lengths_A": [5.434, 5.434, 5.434], "face": "(110)", "cells_in_the_ending": 1, "outer_planes_before_relaxing": "GaP, GaP at 1.9 Å", "on_the_relaxed_bare_face": "each element's outermost atom lies at a depth of 0.0 Å for P and 0.6 Å for Ga", "note": "The lattice lengths are the unstrained crystal's, and the bare levels the strained film's.", "hse06_gap_eV": 2.21, "r2scan_rvv10_gap_without_spin_orbit_coupling_eV": 1.79, "spin_orbit_coupling_included": true, "bare_ionisation_energy_eV": 5.8, "bare_electron_affinity_eV": 3.58}, "fit": "4 cells of GaP(110) on 10 of MoS₂(0001), with [001] along [1-100], in 87.3 Å² and 200 atoms; the film is strained by +3.3% and +1.2% in the plane and −0.8% along its normal", "values": {"valence_offset_eV": -0.14, "conduction_offset_eV": 0.62, "work_of_separation_J_per_m2": 0.27, "shortest_distance_across_A": 3.37, "interface_dipole_eV": -0.08, "alignment": "between types I and II, as the two valence edges are nearly level"}, "standard_errors": {}, "definitions": {"valence_offset_eV": "The film's valence edge less the substrate's.", "conduction_offset_eV": "The film's conduction edge less the substrate's.", "work_of_separation_J_per_m2": "The energy to part the interface into two relaxed slabs, with the film still strained.", "shortest_distance_across_A": "The shortest distance between an atom of the substrate and one of the film.", "interface_dipole_eV": "How far joining raises the film's levels against the substrate's, from where a common vacuum level puts them."}, "search": ["the learned potential PET-MAD, with D3's dispersion, relaxed 32 placings, and has a work of separation of 0.28 J/m² for this one", "MoS₂ ends, before relaxing and in one cell of its face, in S, Mo at 1.6 Å", "GaP ends, before relaxing and in one cell of its face, in GaP, GaP at 1.9 Å"], "other_endings": [], "bonding": "shortest distance across 3.37 Å (P–S, the film's atom first); contacts within 1.17 times their covalent radii and 0.7 Å of both atoms' shortest: none", "structure": {"cell_A": [[0.0, 5.499, 0.0], [-15.874, 0.0, 0.0], [0.0, 0.0, 56.0]], "symbols": "S Mo S S Mo S S Mo S S Mo S S Mo S S Mo S S Mo S S Mo S S Mo S S Mo S S Mo S S Mo S S Mo S S Mo S S Mo S S Mo S S Mo S S Mo S S Mo S S Mo S S Mo S S Mo S S Mo S S Mo S S Mo S S Mo S S Mo S S Mo S S Mo S S Mo S S Mo S S Mo S S Mo S S Mo S S Mo S S Mo S S Mo S S Mo S S Mo S S Mo S Ga P Ga P Ga P Ga P Ga P Ga P Ga P Ga P Ga P Ga P Ga P Ga P Ga P Ga P Ga P Ga P Ga P Ga P Ga P Ga P Ga P Ga P Ga P Ga P Ga P Ga P Ga P Ga P Ga P Ga P Ga P Ga P Ga P Ga P Ga P Ga P Ga P Ga P Ga P Ga P", "substrate_atoms": 120, "positions_from_the_learned_potential_A": [[-11.11, 0.92, 6.93], [-12.7, 1.83, 8.49], [-11.11, 0.92, 10.04], [-12.7, 1.83, 13.09], [-11.11, 0.92, 14.65], [-12.7, 1.83, 16.2], [-11.11, 0.92, 19.29], [-12.7, 1.83, 20.85], [-11.11, 0.92, 22.4], [-12.7, 1.83, 25.43], [-11.11, 0.9, 26.98], [-12.68, 1.81, 28.54], [-12.7, 3.67, 6.93], [-14.29, 4.58, 8.49], [-12.7, 3.67, 10.04], [-14.29, 4.58, 13.09], [-12.7, 3.67, 14.65], [-14.29, 4.58, 16.2], [-12.7, 3.67, 19.29], [-14.29, 4.58, 20.85], [-12.7, 3.67, 22.4], [-14.28, 4.58, 25.44], [-12.7, 3.65, 27.0], [-14.28, 4.59, 28.55], [-7.94, 0.92, 6.93], [-9.53, 1.83, 8.49], [-7.94, 0.92, 10.04], [-9.52, 1.83, 13.09], [-7.94, 0.92, 14.65], [-9.52, 1.83, 16.2], [-7.94, 0.92, 19.29], [-9.52, 1.83, 20.85], [-7.94, 0.92, 22.4], [-9.52, 1.82, 25.43], [-7.93, 0.9, 26.98], [-9.52, 1.8, 28.53], [-9.53, 3.67, 6.93], [-11.11, 4.58, 8.49], [-9.53, 3.67, 10.04], [-11.11, 4.58, 13.09], [-9.52, 3.67, 14.65], [-11.11, 4.58, 16.2], [-9.52, 3.67, 19.29], [-11.11, 4.58, 20.85], [-9.52, 3.67, 22.4], [-11.11, 4.56, 25.43], [-9.52, 3.65, 27.0], [-11.11, 4.57, 28.55], [-4.76, 0.92, 6.93], [-6.35, 1.83, 8.49], [-4.76, 0.92, 10.04], [-6.35, 1.83, 13.09], [-4.76, 0.92, 14.65], [-6.35, 1.83, 16.2], [-4.76, 0.92, 19.29], [-6.35, 1.83, 20.85], [-4.76, 0.92, 22.4], [-6.34, 1.83, 25.44], [-4.76, 0.92, 27.0], [-6.36, 1.82, 28.55], [-6.35, 3.67, 6.93], [-7.94, 4.58, 8.49], [-6.35, 3.67, 10.04], [-7.94, 4.58, 13.09], [-6.35, 3.67, 14.65], [-7.94, 4.58, 16.2], [-6.35, 3.67, 19.29], [-7.94, 4.58, 20.85], [-6.35, 3.67, 22.4], [-7.93, 4.56, 25.44], [-6.35, 3.66, 27.0], [-7.93, 4.58, 28.55], [-1.59, 0.92, 6.93], [-3.18, 1.83, 8.49], [-1.59, 0.92, 10.04], [-3.17, 1.83, 13.09], [-1.59, 0.92, 14.65], [-3.17, 1.83, 16.2], [-1.59, 0.92, 19.29], [-3.17, 1.83, 20.85], [-1.59, 0.92, 22.4], [-3.17, 1.83, 25.44], [-1.58, 0.92, 27.0], [-3.18, 1.83, 28.56], [-3.18, 3.67, 6.93], [-4.76, 4.58, 8.49], [-3.18, 3.67, 10.04], [-4.76, 4.58, 13.09], [-3.17, 3.67, 14.65], [-4.76, 4.58, 16.2], [-3.17, 3.67, 19.29], [-4.76, 4.58, 20.85], [-3.17, 3.67, 22.4], [-4.76, 4.58, 25.45], [-3.17, 3.66, 27.0], [-4.75, 4.59, 28.55], [-14.29, 0.92, 6.93], [-0.0, 1.83, 8.49], [-14.29, 0.92, 10.04], [-0.0, 1.83, 13.09], [-14.29, 0.92, 14.65], [-0.0, 1.83, 16.2], [-14.29, 0.92, 19.29], [-0.0, 1.83, 20.85], [-14.29, 0.92, 22.4], [-15.87, 1.83, 25.44], [-14.28, 0.91, 26.99], [-15.86, 1.83, 28.56], [-0.0, 3.67, 6.93], [-1.59, 4.58, 8.49], [-0.0, 3.67, 10.04], [-1.59, 4.58, 13.09], [-0.0, 3.67, 14.65], [-1.59, 4.58, 16.2], [-0.0, 3.67, 19.29], [-1.59, 4.58, 20.85], [-0.0, 3.67, 22.4], [-1.58, 4.58, 25.45], [-15.87, 3.66, 27.0], [-1.58, 4.6, 28.55], [-13.43, 1.53, 48.49], [-11.45, 0.42, 49.07], [-11.44, 4.66, 47.05], [-13.42, 3.31, 46.99], [-13.42, 1.89, 45.07], [-11.44, 0.54, 45.1], [-11.44, 4.66, 43.18], [-13.42, 3.31, 43.18], [-13.42, 1.91, 41.28], [-11.44, 0.56, 41.28], [-11.44, 4.66, 39.37], [-13.42, 3.31, 39.37], [-13.42, 1.91, 37.47], [-11.44, 0.56, 37.47], [-11.44, 4.65, 35.57], [-13.42, 3.29, 35.56], [-13.42, 1.91, 33.61], [-11.44, 0.57, 33.66], [-11.45, 4.31, 32.13], [-13.44, 3.18, 31.6], [-1.52, 1.53, 48.49], [-15.41, 0.42, 49.07], [-15.41, 4.66, 47.05], [-1.52, 3.31, 46.99], [-1.52, 1.89, 45.07], [-15.41, 0.54, 45.1], [-15.41, 4.66, 43.18], [-1.52, 3.31, 43.18], [-1.52, 1.91, 41.28], [-15.41, 0.56, 41.28], [-15.41, 4.66, 39.37], [-1.52, 3.31, 39.37], [-1.52, 1.91, 37.47], [-15.41, 0.56, 37.47], [-15.41, 4.65, 35.58], [-1.52, 3.29, 35.56], [-1.52, 1.91, 33.61], [-15.41, 0.57, 33.66], [-15.42, 4.3, 32.15], [-1.52, 3.17, 31.59], [-5.49, 1.53, 48.49], [-3.51, 0.42, 49.07], [-3.5, 4.66, 47.05], [-5.49, 3.31, 46.99], [-5.48, 1.89, 45.07], [-3.5, 0.54, 45.1], [-3.5, 4.66, 43.18], [-5.49, 3.31, 43.18], [-5.49, 1.91, 41.28], [-3.5, 0.56, 41.28], [-3.5, 4.66, 39.37], [-5.49, 3.31, 39.37], [-5.49, 1.91, 37.47], [-3.5, 0.56, 37.47], [-3.5, 4.65, 35.58], [-5.49, 3.29, 35.56], [-5.49, 1.92, 33.61], [-3.5, 0.57, 33.66], [-3.51, 4.3, 32.15], [-5.48, 3.18, 31.6], [-9.46, 1.53, 48.49], [-7.48, 0.42, 49.07], [-7.47, 4.66, 47.05], [-9.46, 3.31, 46.99], [-9.45, 1.89, 45.07], [-7.47, 0.54, 45.1], [-7.47, 4.66, 43.18], [-9.45, 3.31, 43.18], [-9.46, 1.91, 41.28], [-7.47, 0.56, 41.28], [-7.47, 4.66, 39.37], [-9.45, 3.31, 39.37], [-9.46, 1.91, 37.47], [-7.47, 0.56, 37.47], [-7.47, 4.65, 35.58], [-9.45, 3.29, 35.56], [-9.45, 1.92, 33.61], [-7.47, 0.57, 33.66], [-7.47, 4.31, 32.13], [-9.46, 3.18, 31.61]], "relaxed_positions_A": [[-11.11, 0.92, 6.93], [-12.7, 1.83, 8.49], [-11.11, 0.92, 10.04], [-12.7, 1.83, 13.09], [-11.11, 0.92, 14.65], [-12.7, 1.83, 16.2], [-11.11, 0.92, 19.29], [-12.7, 1.83, 20.85], [-11.11, 0.92, 22.4], [-12.7, 1.83, 25.45], [-11.11, 0.91, 26.99], [-12.69, 1.81, 28.56], [-12.7, 3.67, 6.93], [-14.29, 4.58, 8.49], [-12.7, 3.67, 10.04], [-14.29, 4.58, 13.09], [-12.7, 3.67, 14.65], [-14.29, 4.58, 16.2], [-12.7, 3.67, 19.29], [-14.29, 4.58, 20.85], [-12.7, 3.67, 22.4], [-14.28, 4.58, 25.46], [-12.7, 3.65, 27.02], [-14.29, 4.59, 28.57], [-7.94, 0.92, 6.93], [-9.53, 1.83, 8.49], [-7.94, 0.92, 10.04], [-9.52, 1.83, 13.09], [-7.94, 0.92, 14.65], [-9.52, 1.83, 16.2], [-7.94, 0.92, 19.29], [-9.52, 1.83, 20.85], [-7.94, 0.92, 22.4], [-9.52, 1.83, 25.44], [-7.93, 0.91, 27.0], [-9.52, 1.8, 28.55], [-9.53, 3.67, 6.93], [-11.11, 4.58, 8.49], [-9.53, 3.67, 10.04], [-11.11, 4.58, 13.09], [-9.52, 3.67, 14.65], [-11.11, 4.58, 16.2], [-9.52, 3.67, 19.29], [-11.11, 4.58, 20.85], [-9.52, 3.67, 22.4], [-11.11, 4.56, 25.46], [-9.52, 3.65, 27.02], [-11.11, 4.58, 28.57], [-4.76, 0.92, 6.93], [-6.35, 1.83, 8.49], [-4.76, 0.92, 10.04], [-6.35, 1.83, 13.09], [-4.76, 0.92, 14.65], [-6.35, 1.83, 16.2], [-4.76, 0.92, 19.29], [-6.35, 1.83, 20.85], [-4.76, 0.92, 22.4], [-6.34, 1.83, 25.45], [-4.76, 0.92, 27.01], [-6.36, 1.82, 28.56], [-6.35, 3.67, 6.93], [-7.94, 4.58, 8.49], [-6.35, 3.67, 10.04], [-7.94, 4.58, 13.09], [-6.35, 3.67, 14.65], [-7.94, 4.58, 16.2], [-6.35, 3.67, 19.29], [-7.94, 4.58, 20.85], [-6.35, 3.67, 22.4], [-7.93, 4.56, 25.46], [-6.34, 3.66, 27.02], [-7.93, 4.58, 28.57], [-1.59, 0.92, 6.93], [-3.18, 1.83, 8.49], [-1.59, 0.92, 10.04], [-3.17, 1.83, 13.09], [-1.59, 0.92, 14.65], [-3.17, 1.83, 16.2], [-1.59, 0.92, 19.29], [-3.17, 1.83, 20.85], [-1.59, 0.92, 22.4], [-3.17, 1.84, 25.46], [-1.58, 0.92, 27.01], [-3.18, 1.83, 28.57], [-3.18, 3.67, 6.93], [-4.76, 4.58, 8.49], [-3.18, 3.67, 10.04], [-4.76, 4.58, 13.09], [-3.17, 3.67, 14.65], [-4.76, 4.58, 16.2], [-3.17, 3.67, 19.29], [-4.76, 4.58, 20.85], [-3.17, 3.67, 22.4], [-4.76, 4.58, 25.46], [-3.17, 3.67, 27.02], [-4.75, 4.59, 28.57], [-14.29, 0.92, 6.93], [-0.0, 1.83, 8.49], [-14.29, 0.92, 10.04], [0.0, 1.83, 13.09], [-14.29, 0.92, 14.65], [0.0, 1.83, 16.2], [-14.29, 0.92, 19.29], [0.0, 1.83, 20.85], [-14.29, 0.92, 22.4], [-15.87, 1.84, 25.46], [-14.28, 0.92, 27.0], [-15.86, 1.83, 28.57], [-0.0, 3.67, 6.93], [-1.59, 4.58, 8.49], [-0.0, 3.67, 10.04], [-1.59, 4.58, 13.09], [0.0, 3.67, 14.65], [-1.59, 4.58, 16.2], [0.0, 3.67, 19.29], [-1.59, 4.58, 20.85], [0.0, 3.67, 22.4], [-1.58, 4.58, 25.46], [-15.87, 3.67, 27.02], [-1.58, 4.6, 28.56], [-13.43, 1.53, 48.51], [-11.45, 0.41, 49.09], [-11.44, 4.65, 47.07], [-13.43, 3.31, 47.01], [-13.42, 1.89, 45.09], [-11.44, 0.53, 45.12], [-11.44, 4.65, 43.2], [-13.43, 3.3, 43.2], [-13.43, 1.9, 41.3], [-11.44, 0.56, 41.3], [-11.44, 4.65, 39.39], [-13.43, 3.3, 39.39], [-13.43, 1.9, 37.48], [-11.44, 0.56, 37.48], [-11.44, 4.65, 35.59], [-13.42, 3.29, 35.57], [-13.42, 1.91, 33.62], [-11.44, 0.57, 33.67], [-11.45, 4.3, 32.16], [-13.43, 3.18, 31.62], [-1.53, 1.53, 48.51], [-15.42, 0.41, 49.09], [-15.41, 4.65, 47.07], [-1.52, 3.31, 47.01], [-1.52, 1.89, 45.09], [-15.41, 0.53, 45.12], [-15.41, 4.65, 43.2], [-1.52, 3.3, 43.2], [-1.52, 1.9, 41.3], [-15.41, 0.56, 41.3], [-15.41, 4.65, 39.39], [-1.52, 3.3, 39.39], [-1.52, 1.9, 37.48], [-15.41, 0.56, 37.48], [-15.41, 4.65, 35.59], [-1.52, 3.29, 35.57], [-1.52, 1.91, 33.62], [-15.41, 0.58, 33.67], [-15.41, 4.29, 32.17], [-1.52, 3.17, 31.61], [-5.49, 1.53, 48.51], [-3.51, 0.41, 49.09], [-3.5, 4.65, 47.07], [-5.49, 3.31, 47.01], [-5.49, 1.89, 45.09], [-3.5, 0.53, 45.12], [-3.5, 4.65, 43.2], [-5.49, 3.3, 43.2], [-5.49, 1.9, 41.3], [-3.5, 0.56, 41.3], [-3.5, 4.65, 39.39], [-5.49, 3.3, 39.39], [-5.49, 1.9, 37.48], [-3.5, 0.56, 37.48], [-3.5, 4.65, 35.59], [-5.49, 3.29, 35.57], [-5.49, 1.91, 33.62], [-3.5, 0.58, 33.67], [-3.5, 4.29, 32.17], [-5.48, 3.17, 31.62], [-9.46, 1.53, 48.51], [-7.48, 0.41, 49.09], [-7.47, 4.65, 47.07], [-9.46, 3.31, 47.01], [-9.45, 1.89, 45.09], [-7.47, 0.53, 45.12], [-7.47, 4.65, 43.2], [-9.46, 3.3, 43.2], [-9.46, 1.9, 41.3], [-7.47, 0.56, 41.3], [-7.47, 4.65, 39.39], [-9.46, 3.3, 39.39], [-9.46, 1.9, 37.48], [-7.47, 0.56, 37.48], [-7.47, 4.65, 35.59], [-9.46, 3.29, 35.57], [-9.46, 1.91, 33.62], [-7.47, 0.57, 33.67], [-7.47, 4.3, 32.16], [-9.46, 3.18, 31.63]], "largest_force_eV_per_A": 0.047}, "run_times": ["structure search with the learned potential PET-MAD and D3 (200 atoms): 214 s on 16 vCPUs (AMD EPYC).", "r²SCAN+rVV10 potentials and edges of a bulk crystal in our DFT code, 2 runs (2 to 6 atoms): 3 to 5 s each on 16 vCPUs (AMD EPYC, Intel Xeon).", "HSE06 band edges of a bulk crystal in our DFT code, 2 runs (2 to 6 atoms): 6 to 8 s each on 16 vCPUs (AMD EPYC, Intel Xeon).", "r²SCAN+rVV10 relaxation of a slab in our DFT code, 3 runs (80 to 200 atoms): 33 to 333 s each on 16 vCPUs (AMD EPYC).", "r²SCAN+rVV10 single point of a slab in our DFT code, 3 runs (80 to 200 atoms): 59 to 174 s each on 16 vCPUs (AMD EPYC, Intel Xeon)."]}